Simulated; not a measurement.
{"material": "P4/mmm FePt(100) on R-3m CaUO₄(11-20)", "family": "metals on semiconductors and insulators", "design": {"substrate": "CaUO4", "film": "FePt", "fit": 1}, "method": "Our DFT code. r²SCAN+rVV10 with PAW at 480 eV and a dipole correction, on two stoichiometric slabs that meet at one interface, in vacuum. A metal's slab is about 12 Å thick, and another's about 18 to 22 Å, or less in the densest crystals. The learned potential PET-MAD, with D3, thins the strained film, relaxes each slab's far face, and searches the placings of a few stored endings. It moves a magnetic metal, and some other magnets, only as a whole, and those thin as a usual metal does. For up to three pairs of endings, DFT then relaxes up to 6 Å on each side of the interface, with the rest of the film rigid, and the same atoms of each slab alone. The values are those of the pair with the highest work of separation less the cost of its two cuts, which is the potential's less what the bare slabs gain in DFT. Band edges are the unstrained bulk crystals' in HSE06, plus spin–orbit shifts from r²SCAN in VASP where an element is as heavy as Cu (in a magnet, only with Se, Br, Te or I). They are lined up by the atoms' potentials in each slab's middle, and followed to the interface along any field there. Where a metal's carriers enter r²SCAN's own bands, they are read just behind the relaxed atoms. The crystals were relaxed once beforehand in VASP's r²SCAN+rVV10, and PET-MAD ranked their faces.", "check_against_measurements": {"summary": "The barriers were compared with published measurements on 249 pairs, whatever face was measured and with a pair's two barriers related by its measured gap, and were 0.45 eV off for electrons and 0.53 for holes (root mean square), with the largest misses on wide gaps. Their differences between two substrates under one metal beat predicting none, though for electrons only narrowly without the gaps of over 5 eV, but those between two metals on one substrate didn't: they were 0.44 eV off against 0.38, though 70% of those measured at 0.2 eV or more had the right sign. The works were compared with those of 62 pairs, mostly from liquid drops on ceramics or glass and then raised by 28% (the median by which the solid metals' calculated surface energies exceed their liquids' measured surface tensions), and were 0.76 J/m² too high on average, most of all on nitrides, SiC and diamond, and their differences were worse than predicting none (1.04 against 0.54 J/m²). The dipole is unchecked. Where two metals' barriers were calculated to differ by 0.65 eV or more, the measured difference was typically a third of that, so a ranking of metals is the calculation's, and may not hold in real contacts. The 25 electron barriers that were calculated at 0.6 eV or less, with 1.5 eV or more for holes, were 0.5 eV too low on average. About a fifth of the library was added after this comparison: most of its magnets, ordered alloys and semimetals, every crystal of over 24 atoms, and those with Pr, Nd or a noble gas. Eleven electron barriers with those metals, seven of them Cr's, were then 0.77 eV off, or 0.43 without Cr on BN, which was 2.2 eV too low. Three more were stopped unfinished.", "properties": {"electron barrier": {"bar": "missed, with an error in a change of substrate of 0.63 eV, against a bar of 0.40 and 1.31 for predicting no change", "least_change_taken_as_resolved": "0.65 eV"}, "hole barrier": {"bar": "missed, with an error in a change of substrate of 0.80 eV, against a bar of 0.40 and 1.71 for predicting no change", "least_change_taken_as_resolved": "0.8 eV"}}, "failed": {"a barrier's change between two metals on one substrate": "an error of 0.44 eV, against a bar of 0.40 and 0.38 for predicting no change", "work of separation": "an error in a change of 1.04 J/m², against a bar of 0.45 and 0.54 for predicting no change"}}, "known_limit": "Against measurements of liquid metals on crystals with a gap, this method's works of separation did worse than predicting no change. They are those of ideal, clean faces, and can be many times the measured ones, above all on diamond, SiC and nitrides.", "no_result": "The electrons did not reach self-consistency.", "run_times": ["structure search with the learned potential PET-MAD and D3 (100 atoms): 228 s on 16 vCPUs (AMD EPYC).", "r²SCAN+rVV10 potentials and edges of a bulk crystal in our DFT code (6 atoms): 7 s on 16 vCPUs (AMD EPYC).", "HSE06 band edges of a bulk crystal in our DFT code (6 atoms): 53 s on 16 vCPUs (AMD EPYC).", "r²SCAN+rVV10 relaxation of a slab in our DFT code, 4 runs (60 to 100 atoms): 399 to 18,644 s each on 16 vCPUs (AMD EPYC).", "r²SCAN+rVV10 relaxation of a slab in our DFT code (40 atoms): 222 s on 16 vCPUs (AMD EPYC).", "r²SCAN+rVV10 single point of a slab in our DFT code (40 atoms): 59 s on 16 vCPUs (AMD EPYC).", "r²SCAN+rVV10 single point of a slab in our DFT code (60 atoms): 181 s on 16 vCPUs (AMD EPYC)."]}